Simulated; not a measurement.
{"reaction": "TiCl4 + Al(C2H5)3 → Ti(C2H5)Cl3 + Al(C2H5)2Cl", "what": "Exchange of ligands in the gas: Cl on Ti changes places with C2H5 on the Al of Al(C2H5)3.", "about": "One reaction of two uncharged molecules in the gas. The first is a precursor for atomic layer or chemical vapour deposition, a fragment of one or the product of its earlier exchanges, and the other a co-reactant, etchant, by-product or radical that it may meet. Such reactions run where doses overlap, and are only analogues of those on a surface. The reaction was listed by rule, so the same pair may react faster in another way, and its molecules may never have been made. Each is taken as a monomer, though some, such as BH3 and many of Al's, dimerise. Formulas show which atoms are joined, and no multiple bonds.", "method": {"program": "PySCF 2.15.1, in Gaussian basis sets with density fitting. Elements beyond Kr have scalar-relativistic core potentials, and lighter ones no relativity.", "search": "The learned potential OrbMol-v2 searched each molecule's shapes, conformers and spins. It sought the path from random guesses with the bonds half made, and by drawing the free molecules together, and followed each saddle down on both sides. Isomers of one complex are taken to interconvert freely.", "structures": "The lowest few forms of each molecule and the lowest path's saddles were relaxed in ωB97X-D3(BJ), in def2-TZVP with def2-SVP on C and H. So were that path's intermediates, and the reactants' complex and the deepest one where the potential binds them by over 34 kJ/mol, in one whole spin. That functional also gave the harmonic vibrations (by finite differences), the dipoles, the Mayer bond orders and the Hirshfeld charges, whose free atoms are spherical, spin-restricted Hartree–Fock ones.", "energies": "Single points on those structures in def2-TZVPD, with no counterpoise correction. ωB97M-V is the main method, and each molecule has the spin that is lowest in it. Open shells are unrestricted, and so is a singlet saddle, pair's complex or molecule with a partly filled d shell, where ωB97X-D3(BJ) finds that lower. Those states were tested for stability only in that functional, from which the others start. The d⁰ molecules of Cr, Ru and Os were tested too, unless a doubt says otherwise, but are taken as open shells only where all four functionals prefer that by 8 kJ/mol or more, since exact exchange favours it. Other singlet molecules are restricted and untested. r²SCAN has no exact exchange, and usually puts barriers too low. Spin–orbit coupling is left out, but for the levels of free O, OH and halogen atoms, which are from separate first-order PBE0 runs in our DFT code.", "CCSD(T)": "On restricted Hartree–Fock orbitals with a frozen core, in def2-TZVPP, plus MP2's change on going to def2-QZVPP. It isn't extrapolated to a complete basis. Transition metals' outer s and p shells, and the d shells of Ga to Br and In to I, are correlated in these valence bases with no counterpoise correction, which overbinds their saddles and complexes (by up to 26 kJ/mol, or 39%, in a few tests in MP2).", "thermal_terms": "Ideal gases at 1 bar, of rigid rotors with unscaled harmonic vibrations, each in one conformer. The entropy of modes under about 100 cm⁻¹ is damped by Grimme's formula. All the methods share these terms.", "rates": "Transition-state theory from the free reactants over each saddle, with Eckart's tunnelling. That is in series with their meeting, as hard spheres 5 Å across, and with the products' parting, by detailed balance with such a meeting (or for a single product, with its falling apart at kT/h). They're forward rates, in the limit of high pressure, with any complex in a steady state. An error of 10 kJ/mol changes one eightfold at 300 °C. The shared entropies' error can be tenfold too, and isn't in the spread."}, "known_errors": ["Against measurements on small molecules, ωB97M-V missed three of our five marks. Its reaction enthalpies are off by 7 kJ/mol on average (8%) in 27 cases with no transition metal, which passed, and by 20 (24%) in 14 with one, which missed. Its 16 rates of abstraction are off threefold on average, which passed. Its 12 other rates are off twentyfold, and their changes between like cases by 106%, which missed. The worst are its only two of transition metals: Ti(NMe2)4 with NH3 is ten million times too slow, for no known reason, and Fe(CO)4 with H2, which changes spin, 20,000 times too fast. Its 20 activation energies are off by 7 kJ/mol (42%), which missed. In that order CCSD(T), which lacks that Ti case, is off by 6%, 16%, elevenfold, eightfold and 21%. Four more cases have no calculated rate. Nearly all the rates are of silanes and germanes, and none is of Mo, W, Ru, Rh or Ir, nor of an exchange between centres, a silylation, an addition to an oxo or a transfer of O.", "In 47 random cases with a rate, most of them small, a separate search from other random starts gave one over ten times higher in 1 (2%), by 300,000 times, and over ten times lower in 2.", "DFT refines only the potential's lowest saddle for a stage, unless that fails. "], "molecules": {"TiCl4": {"spin": "singlet", "reacting_bonds": ["Ti–Cl 2.16 Å, order 1.20"], "dipole_D": 0.0, "symmetry_number": 12}, "Al(C2H5)3": {"spin": "singlet", "reacting_bonds": ["Al–C 1.96 Å, order 1.03"], "charges_e": ["Al +0.57"], "dipole_D": 0.0, "symmetry_number": 3}, "Ti(C2H5)Cl3": {"spin": "singlet", "reacting_bonds": ["Ti–C 2.01 Å, order 1.14"], "dipole_D": 2.26, "symmetry_number": 1}, "Al(C2H5)2Cl": {"spin": "singlet", "reacting_bonds": ["Al–Cl 2.11 Å, order 1.14"], "charges_e": ["Al +0.56"], "dipole_D": 2.16, "symmetry_number": 2}}, "reaction_enthalpy_at_298_K_kJ_mol": {"ωB97M-V": -40.9, "PW6B95-D3(BJ)": -34.1, "PBE0-D3(BJ)": -32.4, "r²SCAN-D4": -26.4, "CCSD(T)": -35.1, "range": "14.5 kJ/mol, 43% of their mean size", "signs": "agree"}, "of_which_zero_point_kJ_mol": 0.0, "reaction_entropy_at_298_K_J_mol_K": 23.4, "ωB97M-V_reaction_free_energy_at_1_bar_kJ_mol": {"100 °C": -49.7, "200 °C": -52.2, "300 °C": -54.8, "400 °C": -57.4}, "paths": [{"whole_spin": "singlet", "tries": 264, "path": "The lowest found. A lower one may exist.", "stages": [{"saddle_between": "the reactants' complex and an intermediate with both the old and the new bonds, by descents in DFT", "imaginary_mode_cm-1": "60i", "enthalpy_over_the_free_reactants_at_298_K_kJ_mol": {"ωB97M-V": -18.4, "PW6B95-D3(BJ)": -25.3, "PBE0-D3(BJ)": -21.9, "r²SCAN-D4": -19.8, "range": "6.9 kJ/mol, 32% of their mean size", "signs": "agree"}, "of_which_zero_point_kJ_mol": 5.7, "entropy_at_298_K_J_mol_K": -179.1, "parting": ["Ti–Cl 2.22 Å, order 0.99", "Al–C 1.98 Å, order 0.97"], "forming": ["Ti–C 3.23 Å, order 0.08", "Al–Cl 2.54 Å, order 0.26"], "charge_on_the_first_reactants_atoms_e": 0.19, "structure_Å": "Ti 0.00 0.00 0.00; Cl -0.52 0.09 2.08; Cl 1.64 1.26 -0.58; Cl -1.69 0.88 -0.98; Cl -0.02 -2.03 -0.89; Al 2.32 -2.60 -0.08; C 3.31 -2.04 -1.68; H 3.12 -0.98 -1.91; H 4.39 -2.09 -1.44; C 3.01 -2.91 -2.91; H 3.59 -2.61 -3.80; H 1.95 -2.86 -3.19; H 3.24 -3.97 -2.72; C 1.96 -4.50 0.24; H 2.93 -5.03 0.33; H 1.49 -4.93 -0.66; C 1.09 -4.78 1.48; H 0.12 -4.26 1.42; H 0.88 -5.86 1.62; H 1.58 -4.43 2.40; C 2.40 -1.50 1.57; H 2.32 -0.40 1.54; H 1.68 -1.85 2.32; C 3.83 -1.85 2.03; H 4.07 -1.44 3.03; H 3.99 -2.94 2.10; H 4.59 -1.46 1.34"}, {"saddle_between": "an intermediate with both the old and the new bonds and the products' complex, by descents in DFT", "imaginary_mode_cm-1": "56i", "enthalpy_over_the_free_reactants_at_298_K_kJ_mol": {"ωB97M-V": -36.8, "PW6B95-D3(BJ)": -38.1, "PBE0-D3(BJ)": -30.3, "r²SCAN-D4": -19.8, "range": "18.3 kJ/mol, 59% of their mean size", "signs": "agree"}, "of_which_zero_point_kJ_mol": 5.5, "entropy_at_298_K_J_mol_K": -181.2, "parting": ["Ti–Cl 2.78 Å, order 0.33", "Al–C 2.94 Å, order 0.06"], "forming": ["Ti–C 2.07 Å, order 1.06", "Al–Cl 2.16 Å, order 0.92"], "charge_on_the_first_reactants_atoms_e": -0.19, "structure_Å": "Ti 0.00 0.00 0.00; Cl -0.27 1.79 -1.24; Cl 1.18 -0.18 1.85; Cl -2.00 -0.22 0.85; Cl 2.53 0.11 -1.15; Al 2.80 -2.03 -0.98; C -0.13 -1.75 -1.09; H 0.59 -1.79 -1.92; H -1.09 -1.54 -1.58; C -0.21 -3.06 -0.30; H -1.00 -3.01 0.46; H 0.73 -3.29 0.24; H -0.42 -3.91 -0.96; C 3.44 -2.67 0.74; H 3.82 -3.70 0.59; H 2.62 -2.75 1.47; C 4.55 -1.76 1.31; H 4.17 -0.75 1.49; H 4.95 -2.15 2.26; H 5.40 -1.67 0.62; C 2.82 -2.98 -2.67; H 2.12 -3.84 -2.58; H 3.82 -3.45 -2.75; C 2.52 -2.16 -3.93; H 1.51 -1.70 -3.89; H 3.23 -1.34 -4.06; H 2.55 -2.78 -4.84"}], "lowest_complexes_found": [{"what": "the products' complex", "enthalpy_over_the_free_reactants_at_298_K_kJ_mol": {"ωB97M-V": -107.0, "PW6B95-D3(BJ)": -105.6, "PBE0-D3(BJ)": -101.2, "r²SCAN-D4": -88.8, "range": "18.2 kJ/mol, 18% of their mean size", "signs": "agree"}, "entropy_at_298_K_J_mol_K": -164.3, "parting": ["Ti–Cl 2.47 Å, order 0.60", "Al–C 4.11 Å, order 0.00"], "forming": ["Ti–C 2.00 Å, order 1.19", "Al–Cl 2.27 Å, order 0.63"], "other_bonds_between_the_two": ["Cl–Al 2.28 Å, order 0.61"], "charge_on_the_first_reactants_atoms_e": -0.07}, {"what": "an intermediate with both the old and the new bonds", "enthalpy_over_the_free_reactants_at_298_K_kJ_mol": {"ωB97M-V": -47.1, "PW6B95-D3(BJ)": -67.0, "PBE0-D3(BJ)": -56.2, "r²SCAN-D4": -48.7, "range": "19.9 kJ/mol, 36% of their mean size", "signs": "agree"}, "entropy_at_298_K_J_mol_K": -196.8, "parting": ["Ti–Cl 2.58 Å, order 0.50", "Al–C 2.03 Å, order 0.63"], "forming": ["Ti–C 2.43 Å, order 0.52", "Al–Cl 2.20 Å, order 0.79"], "other_bonds_between_the_two": ["Ti–Al 2.61 Å, order 0.23", "Ti–C 2.47 Å, order 0.46"], "charge_on_the_first_reactants_atoms_e": -0.17}]}], "rates": {"°C": [100, 200, 300, 400], "log10_rate_constant_cm3_per_molecule_and_s": {"ωB97M-V": [-13.3, -13.7, -14.0, -14.1], "PW6B95-D3(BJ)": [-12.3, -13.0, -13.4, -13.6], "PBE0-D3(BJ)": [-12.8, -13.4, -13.7, -13.9], "r²SCAN-D4": [-13.4, -13.9, -14.2, -14.3], "range": [1.1, 0.9, 0.8, 0.7]}, "ωB97M-V_log10_chance_per_collision": [-3.7, -4.2, -4.5, -4.7], "ωB97M-V_limited_at_300_°C_by": "a saddle", "ωB97M-V_tunnelling_factor_at_the_highest_saddle": [1.0, 1.0, 1.0, 1.0]}, "doubts": ["Some of these results are doubtful; see the notes after them."], "notes_on_the_results": {"doubts": ["Its highest saddle lies below the free reactants in electronic energy, where transition-state theory overstates the rate. No barrier was sought on the way into the complex before it."]}, "run_times": ["search over shapes, conformers and spins, with the learned potential OrbMol-v2, 4 runs (5 to 22 atoms): 18 to 98 s each on 4 vCPUs (AMD EPYC, Intel Xeon).", "ωB97X-D3(BJ) relaxations and vibrations, and single points in four functionals, in PySCF, 4 runs (5 to 22 atoms): 186 to 856 s each on 8 vCPUs (AMD EPYC).", "search for a reaction's path, with the learned potential OrbMol-v2, 2 runs (27 atoms): 1,823 to 2,048 s each on 16 vCPUs (AMD EPYC).", "ωB97X-D3(BJ) saddle search and vibrations, and single points in four functionals, in PySCF, 2 runs (27 atoms): 7,573 to 10,584 s each on 16 vCPUs (AMD EPYC, Intel Xeon).", "ωB97X-D3(BJ) relaxation of a complex, its vibrations, and single points in four functionals, in PySCF, 2 runs (27 atoms): 3,657 to 4,999 s each on 16 vCPUs (AMD EPYC).", "CCSD(T) in a triple-zeta basis, and MP2 in that and a quadruple-zeta one, in PySCF (5 atoms): 423 s on 8 vCPUs (AMD EPYC).", "CCSD(T) in a triple-zeta basis, and MP2 in that and a quadruple-zeta one, in PySCF (22 atoms): 1,993 s on 32 vCPUs (AMD EPYC).", "CCSD(T) in a triple-zeta basis, and MP2 in that and a quadruple-zeta one, in PySCF, 2 runs (11 to 16 atoms): 795 to 828 s each on 16 vCPUs (AMD EPYC)."]}